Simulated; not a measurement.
{"property": "nucleation of a metal on a surface: a small cluster, flat against heaped", "metal": "Ir", "atoms": 6, "substrate": "bare TiN(100)", "series": ["Ir clusters on bare TiN(100), by the number of atoms", "Clusters of 6 atoms on bare TiN(100), by the metal", "Clusters of 6 Ir atoms, by the substrate"], "slab": "The slab was cut from the bulk crystal, with 4 atomic layers. The lowest 2 are held at the bulk's places. Its cell has 104 atoms. ", "method": "Plane-wave PAW DFT, with a dipole correction, a 3×3 k-mesh and 0.15 eV of Gaussian smearing, from which the energies are extrapolated to none. r²SCAN+rVV10 (cutoff 570 eV) chose the structures. RPBE (510 eV) and PBEsol (510 eV) relaxed those again wherever they give a value, with no wider search. All are on r²SCAN+rVV10's lattice. In the DFT code each final energy had a search for lower electronic states with collinear spins, which doesn't try every magnetic order. There is no spin–orbit, zero-point or thermal term, and no vibrations were calculated. The free atom is in each method's lowest state, which needn't be the real atom's.", "search": "The learned potentials PET-MAD-S v1.6.0 and PET-OMat-S v1.0.0 (with D3) and a third one relaxed 490 random, grown and altered starts, and any that split or came within 4.3 Å of its periodic image was dropped. r²SCAN+rVV10 at 450 eV on a 2×2 k-mesh shifted off Γ began to relax 22 of their low structures, and went on with 5, of which 3 had the full settings. A potential also chose some of the relaxations' steps, but every structure here ends on DFT's own forces (at most 0.06 eV/Å, or 0.08 in the other relaxed methods).", "definitions": "A cluster is heaped if an atom sits on top of others, or stands over 1.2 Å above one and clearly further from the slab, so an upright one counts. Any other is called flat, and can be tilted, puckered or even three-dimensional. Either may be a saddle. One under which a bond of the slab has parted counts apart, as reacted. Reactions, alloying and defects weren't searched for. But for their difference, the energies are of the lower of flat and heaped, and a positive binding is a gain.", "known_errors": "This method missed our own marks against measurements. In r²SCAN+rVV10, dimers' binding on metals had a median error of 47% (0.09 eV; always guessing the measured median gives 34%), too strong in 6 of 14, with the right sign in 10 of 11 changes over 0.1 eV. Lone atoms' binding, nearly all on metals, had a median error of 26% (0.53 eV; always guessing the measured median gives 15%), too strong in 21 of 26, with the right sign in 48 of 62 changes over 0.1 eV. Whether the flat cluster of six is the lower gave the observed wetting in 50 of 59 pairs, and wrongly said 'wets' in 9 and 'does not wet' in 0, while guessing that metals alone are wetted gets 50. No nitride, silica or passivated face was among these. A search of twice the effort from another seed, on 25 random pairs of this sort, ended over 0.1 eV lower for 8 of 129 structures and as much higher for 1 (by at most 1.2 eV, or 11% of that one's binding against free atoms). It found 6 forms that the first hadn't, and missed 3. With a denser mesh (and a metal one layer thicker) or a wider sheet, the binding per atom of 12 clusters of four against free atoms moved by at most 0.09 eV (2%). Heaped less flat moved by at most 0.11 eV (10% of its mean size), but for one case whose new search missed the lowest heap, by 2.0 eV.", "doubts": ["Some of these results are doubtful; see the notes after them."], "energies_eV": {"heaped less flat, for the whole cluster (positive if flat is lower)": {"r²SCAN+rVV10": -0.77, "RPBE": -1.13, "PBEsol": -0.86}, "binding per atom, against lone adatoms": {"r²SCAN+rVV10": 1.16, "RPBE": 1.12, "PBEsol": 1.28}, "binding of the last atom, against a lone adatom": {"r²SCAN+rVV10": 1.31, "RPBE": 1.51, "PBEsol": 1.32}, "energy per atom over the bulk metal": {"r²SCAN+rVV10": 1.74, "RPBE": 1.51, "PBEsol": 1.8}, "binding per atom, against free atoms": {"r²SCAN+rVV10": 5.84, "RPBE": 5.02, "PBEsol": 6.58}, "binding against two clusters, of 4 and 2 atoms": {"r²SCAN+rVV10": 1.71, "RPBE": 1.83, "PBEsol": 1.87}, "binding against two clusters, of 3 and 3 atoms": {"r²SCAN+rVV10": 2.13, "RPBE": 1.62, "PBEsol": 2.37}}, "agreement_on_the_sign": {"heaped less flat, for the whole cluster (positive if flat is lower)": "all 3 methods agree", "binding per atom, against lone adatoms": "all 3 methods agree"}, "structures_in_r²SCAN+rVV10": {"surface_cell_ang": [[10.77, 0.0], [0.0, 10.77]], "flat": {"shape": "planar", "raised_atoms": 0, "distances_between_neighbours_ang": [2.51, 2.51, 2.56, 2.58, 2.58, 2.72, 2.72, 2.82, 2.82], "each_atom's_nearest_in_the_slab_ang": ["N 2.02", "Ti 2.62, Ti 2.82, N 2.94", "Ti 2.62, Ti 2.82, N 2.94", "N 2.02", "N 2.03", "N 2.03"], "heights_over_the_clean_slab's_highest_atom_but_H_ang": [1.8, 2.32, 2.32, 1.8, 1.83, 1.83], "largest_move_of_a_slab_atom_but_H_ang": 0.32, "bader_charge_e": -2.04, "atoms'_Hirshfeld_moments_muB": [0.0, 0.0, 0.0, 0.0, 0.0, 0.0], "moment_of_the_cell_muB": 0.0, "work_function_eV": 4.76, "binding_within_the_cluster_lifted_off_and_frozen_eV": 18.95, "binding_of_that_frozen_cluster_to_the_slab_eV": 15.29, "distance_to_its_periodic_image_ang": 4.5, "atoms_from_its_middle_ang": ["Ir 1.31 1.80 -0.18", "Ir -0.95 0.85 0.34", "Ir 0.95 -0.85 0.34", "Ir -1.31 -1.80 -0.18", "Ir -1.02 3.38 -0.15", "Ir 1.02 -3.38 -0.15"], "nearest_slab_atoms_ang": ["N -1.71 -2.50 -2.03", "N 1.71 2.50 -2.03", "N 0.82 -4.18 -2.00", "N -0.82 4.18 -2.00", "Ti -0.46 1.95 -1.99", "Ti 0.46 -1.95 -1.99", "Ti -2.11 -0.35 -1.94", "Ti 2.11 0.35 -1.94", "Ti -2.94 3.70 -1.97", "Ti 2.94 -3.70 -1.97", "N 0.00 0.00 -2.31", "N -2.57 1.64 -2.16", "N 2.57 -1.64 -2.16", "Ti -1.31 -4.57 -1.97", "Ti 1.31 4.57 -1.97", "Ti -3.78 -2.88 -2.09", "Ti 3.78 2.88 -2.09"]}, "heaped": {"shape": "three-dimensional", "raised_atoms": 2, "distances_between_neighbours_ang": [2.4, 2.44, 2.44, 2.44, 2.44, 2.71, 2.71, 2.81, 2.81], "each_atom's_nearest_in_the_slab_ang": ["N 1.98", "Ti 4.01", "Ti 4.01", "N 1.98", "N 1.98", "N 1.98"], "heights_over_the_clean_slab's_highest_atom_but_H_ang": [1.76, 3.78, 3.78, 1.76, 1.76, 1.76], "largest_move_of_a_slab_atom_but_H_ang": 0.22, "bader_charge_e": -1.85, "atoms'_Hirshfeld_moments_muB": [0.1, 0.6, 0.6, 0.1, 0.1, 0.1], "moment_of_the_cell_muB": 1.3, "work_function_eV": 4.19, "binding_within_the_cluster_lifted_off_and_frozen_eV": 21.39, "binding_of_that_frozen_cluster_to_the_slab_eV": 13.62, "distance_to_its_periodic_image_ang": 7.0, "atoms_from_its_middle_ang": ["Ir -1.90 -0.42 -0.67", "Ir 0.66 1.00 1.34", "Ir -0.66 -1.00 1.34", "Ir 0.36 -1.92 -0.67", "Ir 1.90 0.42 -0.67", "Ir -0.36 1.92 -0.67"], "nearest_slab_atoms_ang": ["N 0.45 -2.09 -2.64", "N -0.45 2.09 -2.64", "N 2.10 0.39 -2.64", "N -2.10 -0.39 -2.64", "Ti 0.00 0.00 -2.48", "Ti -1.68 -2.52 -2.41", "Ti 1.68 2.52 -2.41", "Ti -2.53 1.69 -2.41", "Ti 2.53 -1.69 -2.41", "Ti 4.14 0.82 -2.46", "Ti -4.14 -0.82 -2.46", "Ti 0.84 -4.14 -2.46", "Ti -0.84 4.14 -2.46"]}}, "lone_adatom": {"binding_against_the_free_atom_eV": {"r²SCAN+rVV10": 4.67, "RPBE": 3.9, "PBEsol": 5.3}, "in_r²SCAN+rVV10": {"each_atom's_nearest_in_the_slab_ang": ["N 1.95"], "heights_over_the_clean_slab's_highest_atom_but_H_ang": [1.71], "largest_move_of_a_slab_atom_but_H_ang": 0.24, "bader_charge_e": -0.75, "atoms'_Hirshfeld_moments_muB": [0.8], "moment_of_the_cell_muB": 1.1, "work_function_eV": 3.51}}, "free_atom's_unpaired_electrons": {"r²SCAN+rVV10": 3.0, "RPBE": 3.0, "PBEsol": 3.0}, "bulk_metal_cohesive_energy_eV": {"r²SCAN+rVV10": 7.58, "RPBE": 6.53, "PBEsol": 8.38}, "clean_slab_in_r²SCAN+rVV10": {"work_function_eV": 2.77}, "other_runs": "Those of the lone adatom, the clean slab and the other references are in this pair's record of two atoms, and each smaller cluster's in its own.", "notes_on_the_results": {"doubts": ["With 5 and 6 Ir a learned potential gave a lower structure that came too near its periodic image, such as an endless chain, so a larger cell may hold a lower and longer shape."]}, "run_times": ["relaxations with a learned potential, and not DFT, 5 runs (110 atoms): 1 to 31 s each on one shared H100.", "search for a cluster's structures on the learned potential PET-MAD-S v1.6.0 (110 atoms): 461 s on 8 vCPUs (AMD EPYC).", "search for a cluster's structures on the learned potential PET-OMat-S v1.0.0 (110 atoms): 414 s on 8 vCPUs (AMD EPYC).", "r²SCAN+rVV10 points of a first look at a cluster, in the DFT code, 10 runs (110 atoms): 153 to 322 s each on 16 vCPUs (AMD EPYC, Intel Xeon).", "r²SCAN+rVV10 points of a first look at a cluster (first steps chosen on PET-MAD-S v1.6.0, corrected to them), in the DFT code, 5 runs (110 atoms): 183 to 383 s each on 16 vCPUs (AMD EPYC, Intel Xeon).", "r²SCAN+rVV10 points of a first look at a cluster (first steps chosen on PET-OMat-S v1.0.0, corrected to them), in the DFT code, 7 runs (110 atoms): 170 to 727 s each on 16 vCPUs (AMD EPYC).", "r²SCAN+rVV10 points that relax a cluster (first steps chosen on PET-OMat-S v1.0.0, corrected to them), in the DFT code (110 atoms): 476 s on 16 vCPUs (Intel Xeon).", "r²SCAN+rVV10 points that relax a cluster (first steps chosen on PET-OMat-S v1.0.0, corrected to them), in the DFT code (110 atoms): 275 s on 8 vCPUs (AMD EPYC).", "r²SCAN+rVV10 points that relax a cluster, with the search for lower states (first steps chosen on PET-OMat-S v1.0.0, corrected to them), in the DFT code (110 atoms): 1,547 s on 32 vCPUs (Intel Xeon).", "r²SCAN+rVV10 points that relax a cluster, with the search for lower states, in the DFT code (110 atoms): 784 s on 32 vCPUs (Intel Xeon).", "r²SCAN+rVV10 points that relax a cluster, with the search for lower states (first steps chosen on PET-MAD-S v1.6.0, corrected to them), in the DFT code (110 atoms): 894 s on 32 vCPUs (Intel Xeon).", "RPBE points that relax a cluster, with the search for lower states, in the DFT code (110 atoms): 411 s on 32 vCPUs (Intel Xeon).", "PBEsol points that relax a cluster, with the search for lower states, in the DFT code (110 atoms): 878 s on 32 vCPUs (Intel Xeon).", "r²SCAN+rVV10 single points of a cluster lifted off its slab, with the search for lower states, in the DFT code, 2 runs (6 atoms): 1,735 to 1,979 s each on 8 vCPUs (Intel Xeon).", "RPBE points that relax a cluster, with the search for lower states (first steps chosen on PET-MAD-S v1.6.0, corrected to them), in the DFT code (110 atoms): 869 s on 32 vCPUs (Intel Xeon).", "PBEsol points that relax a cluster, with the search for lower states (first steps chosen on PET-MAD-S v1.6.0, corrected to them), in the DFT code (110 atoms): 715 s on 32 vCPUs (Intel Xeon)."]}